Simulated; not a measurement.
{"series": "Adsorption of Si(OEt)4 on Si(111)", "what_changes": "how the surface is ended", "about": "These values are gathered from the members' own records, and the series may have further members that aren't given here. A pair of members is compared in the methods that have both. The methods disagree on it if two put it in opposite orders, each by more than any stated margin, and it's otherwise too close to tell if one is within that margin. Signs are counted likewise. A percentage is null where the mean size is within the margin. Agreement between methods doesn't show that they're right.", "quantities": [{"quantity": "adsorption energy, in eV", "methods_and_checks": ["Plane-wave PAW DFT, with one adsorbate in a periodic slab's cell. A learned potential proposed the poses, r²SCAN+rVV10 relaxed the best, and the other functionals took its lowest structure, which they relaxed again on metals and left as it was elsewhere, so another form may be lower in them. Each value is for the lowest structure found in which the adsorbate stays whole, counted from the clean slab and the free adsorbate, and is negative for binding. A member that reacted in every start, or in effect in its lowest structure, is missing. Reactions weren't searched for and no barrier was calculated, so a member with no remark on a lower product may be only metastable too. Members can also differ in their cell, as each one's coverage shows, and unlike surfaces in their slab's thickness and in how fully they're ended."], "members": [{"member": "Si(111), with one CH₃ on each top Si atom", "note": "0.9 per nm²; no bond to the surface; its class is unchecked against measurements", "r²SCAN+rVV10": -0.6, "rev-vdW-DF2": -0.56, "RPBE-D3": -0.58, "HSE06-D3": -0.62, "ωB97M-V": -0.68}, {"member": "Si(111), with one Cl on each top Si atom", "note": "0.9 per nm²; no bond to the surface; its class is unchecked against measurements", "r²SCAN+rVV10": -0.62, "rev-vdW-DF2": -0.59, "RPBE-D3": -0.59, "HSE06-D3": -0.67, "ωB97M-V": -0.71}, {"member": "Si(111), with one H on each top Si atom", "note": "0.9 per nm²; no bond to the surface; its class is unchecked against measurements", "r²SCAN+rVV10": -0.55, "rev-vdW-DF2": -0.58, "RPBE-D3": -0.58, "HSE06-D3": -0.72, "ωB97M-V": -0.7}], "agreement": {"margin": 0.05, "all methods": {"on_each_member's_sign": {"agree": 3, "disagree": 0}, "on_each_pair's_order": {"agree": 0, "disagree": 0, "too_close_to_tell": 3}}, "rev-vdW-DF2 against r²SCAN+rVV10": {"on_each_member's_sign": {"agree": 3, "disagree": 0}, "on_each_pair's_order": {"agree": 0, "disagree": 0, "too_close_to_tell": 3}, "mean_difference": 0.0133, "mean_absolute_difference_as_percent_of_the_mean_size": 5.6, "mean_absolute_difference_in_changes_between_members_as_percent_of_their_mean_size": null}, "RPBE-D3 against r²SCAN+rVV10": {"on_each_member's_sign": {"agree": 3, "disagree": 0}, "on_each_pair's_order": {"agree": 0, "disagree": 0, "too_close_to_tell": 3}, "mean_difference": 0.00667, "mean_absolute_difference_as_percent_of_the_mean_size": 4.5, "mean_absolute_difference_in_changes_between_members_as_percent_of_their_mean_size": null}, "HSE06-D3 against r²SCAN+rVV10": {"on_each_member's_sign": {"agree": 3, "disagree": 0}, "on_each_pair's_order": {"agree": 0, "disagree": 0, "too_close_to_tell": 3}, "mean_difference": -0.08, "mean_absolute_difference_as_percent_of_the_mean_size": 13.6, "mean_absolute_difference_in_changes_between_members_as_percent_of_their_mean_size": null}, "ωB97M-V against r²SCAN+rVV10": {"on_each_member's_sign": {"agree": 3, "disagree": 0}, "on_each_pair's_order": {"agree": 0, "disagree": 0, "too_close_to_tell": 3}, "mean_difference": -0.107, "mean_absolute_difference_as_percent_of_the_mean_size": 18.1, "mean_absolute_difference_in_changes_between_members_as_percent_of_their_mean_size": null}}}]}